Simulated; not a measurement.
{"property": "segregation of a dopant, solute or vacancy to a planar fault", "host": "InN", "host_structure": "wurtzite", "fault": "I1 stacking fault on (0 0 0 1)", "guest": "Sb on a site of N, neutral", "series": ["Guests on sites of N at the I1 stacking fault on (0 0 0 1) in wurtzite InN"], "definition": "A segregation energy is that of the cell with the guest at a site, less that with it at the reference, 12.5 Å from the fault's middle. A negative one means that the fault binds the guest. The record is for this charge alone, which needn't be the stable one.", "method": "r²SCAN, with plane waves and PAW, in a fixed periodic cell of 216 sites, in which the faults lie 26 Å apart and the guest 12.3 Å from its images. The learned potential PET-MAD, which knows no charge, relaxed 24 starts, with the guest or its neighbours pushed off each site. r²SCAN relaxed every atom, from each ideal site, shaken and without symmetry. The plane waves faded out smoothly about a cutoff of 510 eV, with Gaussian smearing of 0.01 eV, and energies are taken to zero width. The k-mesh was 2×2×1, shifted off Γ. The DFT code's search for lower electronic states ran on each final structure, and included magnetic ones. HSE06 and PBEsol repeated the main sites as single points on r²SCAN's structures, at 480 and 480 eV. The structures were scaled by 0.998 for PBEsol, which brings the pure host to that functional's own volume. There is no spin–orbit coupling, and no vibration or temperature. Neighbours are listed out to 2.64 Å, or to 1.22 times the nearest one's distance if that is more.", "known_errors": "No segregation energy has been checked against a measurement. Wider or longer cells moved ten guests' energies by 0.003 eV (3%) on average, and at most by 0.019. A search with about three times the starts, and harder shakes, changed one of 32 cases drawn at random by over 0.01 eV: an interstitial H, by 0.08. None of those guests had a lone pair.", "segregation_energy_on_the_site_nearest_the_fault's_middle_eV": {"r2SCAN": -0.112, "HSE06": -0.126, "PBEsol": -0.095}, "agreement": "The methods agree on the sign. They span 0.031, or 28% of their mean size.", "sites": [{"height_ang": 1.09, "segregation_energy_eV": {"r2SCAN": -0.112, "HSE06": -0.126, "PBEsol": -0.095}, "r2SCAN": {"without_the_guest": {"stacking": "cubic", "neighbours_ang": "3 In at 2.164, 1 In at 2.176", "bader_charge_e": -1.54}, "neighbours_ang": "3 In at 2.620, 1 In at 2.638", "move_off_the_site_ang": 0.1, "bader_charge_e": -0.74, "gap_on_a_mesh_that_misses_the_band_edges_eV": 0.86}}, {"height_ang": -1.78, "segregation_energy_eV": {"r2SCAN": -0.102, "HSE06": -0.109, "PBEsol": -0.086}, "r2SCAN": {"without_the_guest": {"stacking": "hexagonal", "neighbours_ang": "3 In at 2.163, 1 In at 2.169", "bader_charge_e": -1.54}, "neighbours_ang": "3 In at 2.616, 1 In at 2.642", "move_off_the_site_ang": 0.05, "bader_charge_e": -0.74, "gap_on_a_mesh_that_misses_the_band_edges_eV": 0.83}}, {"height_ang": 3.95, "segregation_energy_eV": {"r2SCAN": 0.029}, "r2SCAN": {"without_the_guest": {"stacking": "hexagonal", "neighbours_ang": "3 In at 2.162, 1 In at 2.170", "bader_charge_e": -1.55}, "neighbours_ang": "3 In at 2.618, 1 In at 2.625", "move_off_the_site_ang": 0.04, "bader_charge_e": -0.76, "gap_on_a_mesh_that_misses_the_band_edges_eV": 0.89}}, {"height_ang": -4.65, "segregation_energy_eV": {"r2SCAN": 0.003}, "r2SCAN": {"without_the_guest": {"stacking": "hexagonal", "neighbours_ang": "3 In at 2.162, 1 In at 2.170", "bader_charge_e": -1.55}, "neighbours_ang": "3 In at 2.619, 1 In at 2.638", "move_off_the_site_ang": 0.09, "bader_charge_e": -0.76, "gap_on_a_mesh_that_misses_the_band_edges_eV": 0.8}}, {"height_ang": -10.37, "segregation_energy_eV": {"r2SCAN": 0.0}, "r2SCAN": {"without_the_guest": {"stacking": "hexagonal", "neighbours_ang": "3 In at 2.162, 1 In at 2.170", "bader_charge_e": -1.55}, "neighbours_ang": "3 In at 2.619, 1 In at 2.638", "move_off_the_site_ang": 0.09, "bader_charge_e": -0.76, "gap_on_a_mesh_that_misses_the_band_edges_eV": 0.82}}, {"height_ang": 12.54, "role": "the reference", "stands_at_eV": 0.0, "r2SCAN": {"without_the_guest": {"stacking": "hexagonal", "neighbours_ang": "3 In at 2.162, 1 In at 2.170", "bader_charge_e": -1.55}, "neighbours_ang": "3 In at 2.619, 1 In at 2.638", "move_off_the_site_ang": 0.09, "bader_charge_e": -0.76, "gap_on_a_mesh_that_misses_the_band_edges_eV": 0.84}}], "change_in_the_fault's_energy_for_each_percent_of_those_sites_mJ_per_m2": {"about": "It's an estimate for dilute guests spread at random, with no segregation. One part sums the energies on the 4 atomic planes of N nearest the fault, and is uncertain by about 0.3, from the reference alone. The other is from the clean fault's energies in the DFT code under biaxial strains of ±2%, as each per cent changes the lattice by +0.277%, taken as alike along all axes.", "r2SCAN": -1.0, "its_parts": {"from_the_sites": -2.7, "from_the_lattice": 1.6}}, "relaxation_volume_at_the_reference_from_the_cell's_pressure_r2SCAN_ang3": 26.0, "clean_fault_r2SCAN": {"energy_mJ_per_m2": 40.8, "expansion_along_the_normal_ang": 0.02, "volume_for_each_site_ang3": 15.6}, "perfect_crystal_r2SCAN": {"space_group": "P6_3mc (186)", "unstrained_cell_to_which_the_indices_refer": {"a_ang": 3.548, "b_ang": 3.548, "c_ang": 5.722, "alpha": 90.0, "beta": 90.0, "gamma": 120.0}, "bulk_modulus_at_fixed_shape_and_sites_GPa": 140, "unstrained_gap_eV": 0.08}, "structures_r2SCAN": {"about": "The atoms are those nearest the guest, in Å from it, with z along the fault's normal.", "cell_ang": [[10.643, -6.145, 0.0], [0.0, 12.289, 0.0], [-1.774, 1.024, 25.769]], "at_a_height_of_1.09_ang": ["Sb 0.000 0.000 0.000", "In -0.002 -2.445 0.942", "In 2.117 1.222 0.942", "In -2.119 1.221 0.942", "In -0.002 0.000 -2.638", "In -0.001 0.000 3.588", "N 1.853 -1.071 -2.911", "N -0.001 2.141 -2.912", "N -1.856 -1.071 -2.912", "N 1.833 -3.187 0.102", "N -1.844 3.181 0.101", "N 1.842 3.182 0.102", "N 3.677 0.004 0.102", "N -1.836 -3.188 0.102", "N -3.679 0.004 0.101", "N 1.837 1.060 3.080", "N -1.839 1.060 3.079", "N -0.001 -2.122 3.080"], "at_the_reference": ["Sb 0.000 0.000 0.000", "In -2.117 1.221 0.941", "In -0.002 -2.444 0.942", "In 2.116 1.222 0.942", "In -0.001 0.000 -2.638", "In -0.001 0.000 3.581", "N -0.001 -2.136 -2.934", "N 1.849 1.068 -2.934", "N -1.851 1.068 -2.935", "N 1.821 -3.190 0.085", "N 1.852 3.175 0.085", "N 3.675 0.017 0.085", "N -1.853 3.173 0.085", "N -1.824 -3.192 0.085", "N -3.676 0.017 0.085", "N -1.838 1.060 3.074", "N 1.837 1.061 3.075", "N -0.001 -2.122 3.075"]}, "run_times": ["r²SCAN relaxation of the perfect crystal, in the DFT code (4 atoms): 14 s on 8 vCPUs (AMD EPYC).", "r²SCAN relaxation of a fault, with single points of it and of the perfect crystal, in the DFT code (18 atoms): 140 s on 16 vCPUs (Intel Xeon).", "a search of a guest's sites and forms on the learned potential PET-MAD (216 atoms): 193 s on 16 vCPUs (AMD EPYC).", "r²SCAN runs of the wide cell without a guest, in the DFT code, 2 runs (216 atoms): 39 to 761 s each on 16 vCPUs (Intel Xeon).", "r²SCAN relaxation and single point of a guest at one site, in the DFT code, 6 runs (216 atoms): 670 to 1,063 s each on 16 vCPUs (AMD EPYC, Intel Xeon).", "HSE06 single points on r²SCAN's structures, in the DFT code (216 atoms): 3,479 s on 32 vCPUs (AMD EPYC 9755).", "PBEsol search for the perfect crystal's volume, in the DFT code (4 atoms): 5 s on 8 vCPUs (AMD EPYC).", "PBEsol single points on r²SCAN's structures, in the DFT code, 3 runs (216 atoms): 418 to 643 s each on 16 vCPUs (AMD EPYC 9755, Intel Xeon 6975P-C)."]}